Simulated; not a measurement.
{"formula": "CsBa2BiO5", "space_group": "Immm", "property": "band gap", "method": {"name": "HSE06, without phonons or spin–orbit coupling, but for the values that name the coupling", "program": "dft", "known_error": "In our tests on 150 semiconductors to which it gave 1 to 4 eV, HSE06 missed the measured gap by 0.3 eV on average, and was up to about 1 eV too narrow in ionic ones."}, "notes": ["HSE06's band edges were sought on its k-mesh, at points where the ground state's bands lie at or near their edges, and where its own levels pointed to a narrower gap. So a place that symmetry doesn't fix is usually taken from those bands, and is only rough.", "The change that spin–orbit coupling makes to the gap is from HSE06 made self-consistent with it.", "Coordinates of k are in the reciprocal axes of the conventional cell."], "structure": {"cell": {"a": 4.344, "b": 6.692, "c": 12.056}, "sites": [["Cs", "2a", 0, 0, 0], ["Ba", "4j", 0.5, 0, 0.2745], ["Bi", "2c", 0.5, 0.5, 0], ["O", "2d", 0.5, 0, 0.5], ["O", "8l", 0, 0.2117, 0.3698]], "relaxed_in": "r²SCAN", "starting_structure": "a guess, made by putting other elements into another crystal's structure, and relaxing or resizing it with learned potentials"}, "values": {"band_gap_eV": 2.81, "gap_type": "indirect", "valence_top_at": "near k = (0.01, 0.53, 0)", "conduction_bottom_at": "Γ", "least_direct_gap_eV": 2.94, "least_direct_gap_at": "Γ", "band_gap_with_spin_orbit_eV": 2.84, "least_direct_gap_with_spin_orbit_eV": 2.98}, "ground_state": {"method": "r²SCAN", "program": "dft", "energy_above_hull_meV_per_atom": 0, "band_gap_eV": 1.9, "band_gap_with_spin_orbit_eV": 1.93, "magnetic_order": "none"}, "run_times": {"this_property": ["HSE06 single point with band energies, 2 runs (9 atoms): 5 s (32 k-points, bands at 1 k-point) and 11 s (48 k-points, bands at 4 k-points) on 16 vCPUs (AMD EPYC).", "HSE06+SOC single point with band energies (9 atoms, 32 k-points, bands at 1 k-point): 35 s on 16 vCPUs (AMD EPYC).", "Together these used 14 vCPU-minutes."]}}